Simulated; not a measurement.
{"material": "Pnma BaCO₃(001) on F-43m BP(111)B", "family": "junctions of semiconductors and insulators", "design": {"substrate": "BP", "film": "BaCO3", "fit": 1}, "method": "One abrupt interface between two stoichiometric slabs in vacuum, at 0 K, with the film strained to the substrate. Indices are on the axes of each space group's standard setting. Each crystal was relaxed beforehand in r²SCAN+rVV10 in VASP. The learned potential PET-MAD ranked its faces and endings, and with D3 chose the arrangement, and but for magnetic metals and some other magnets set the film's thinning and inner displacements and each slab's far face, which DFT holds as they are. r²SCAN+rVV10 in our DFT code (PAW, 480 eV, dipole correction) relaxed up to 6 Å on each side of the interface, and the same atoms of each slab alone, for up to three pairs of endings. The values are those of the pair with the highest work of separation less the cost of its two cuts, which is the potential's less what the bare slabs gain in DFT. Band edges are those of the unstrained bulk crystals in HSE06, plus any spin–orbit shift from r²SCAN in VASP, lined up by the atoms' potentials in each slab's middle, and followed to the interface along any field there.", "check_against_measurements": {"summary": "The valence offsets were compared with published measurements on 103 pairs, whatever face was measured, and the conduction offsets on 40, many of them derived from measured gaps. They were 0.91 and 0.93 eV off (root mean square). Half of the valence offsets were within 0.38 eV, but 19 missed by over 1 eV, and the worst by 3.9 eV. Sorted afterwards, those with a face that is said to be made neutral by a partly filled plane, or with a warning of a field, did no better than predicting no change, and those with a gap of over 6 eV were about 1.2 eV off. The work and the dipole are unchecked. About a fifth of the library was added after this comparison: most of its magnets, ordered alloys and semimetals, every crystal of over 24 atoms, and those with Pr, Nd or a noble gas.", "properties": {"valence offset": {"bar": "missed, with a mean error in a change of 0.92 eV, against a bar of 0.35 and 1.76 for predicting no change", "least_change_taken_as_resolved": "0.95 eV"}, "conduction offset": {"bar": "missed, with a mean error in a change of 0.70 eV, against a bar of 0.35 and 1.42 for predicting no change", "least_change_taken_as_resolved": "0.95 eV"}}}, "known_limit": "Our DFT code often warns that a k-mesh, which is shifted off Γ, lacks the crystal's symmetry. For 107 bulk crystals with that warning, the HSE06 gaps were within 0.1 eV of VASP's. Its effect on the slabs is untested.", "warnings": ["Nothing tests how far the two crystals would react in time, or whether this interface could be grown. Other faces, endings or oxygen contents can give very different values."], "caution": "Some of these results are doubtful; see the notes after them.", "substrate": {"formula": "BP", "space_group": "F-43m", "lattice_lengths_A": [4.527, 4.527, 4.527], "face": "(111)B", "cells_in_the_ending": 4, "outer_planes_before_relaxing": "B, P₄ at 2.0 Å, B₄ at 2.6 Å", "on_the_relaxed_bare_face": "each element's outermost atom lies at a depth of 0.0 Å for B and 0.5 Å for P", "hse06_gap_eV": 1.95, "r2scan_rvv10_gap_without_spin_orbit_coupling_eV": 1.38, "spin_orbit_coupling_included": false, "bare_ionisation_energy_eV": 5.73, "bare_electron_affinity_eV": 3.78}, "film": {"formula": "BaCO3", "space_group": "Pnma", "lattice_lengths_A": [6.271, 5.323, 8.919], "face": "(001)", "cells_in_the_ending": 1, "outer_planes_before_relaxing": "BaO, O₂ at 0.9 Å, C₂ at 1.5 Å, O₂ at 2.1 Å", "on_the_relaxed_bare_face": "each element's outermost atom lies at a depth of 0.0 Å for O, 0.2 Å for Ba and 1.3 Å for C", "note": "The lattice lengths are the unstrained crystal's, and the bare levels the strained film's.", "hse06_gap_eV": 6.26, "r2scan_rvv10_gap_without_spin_orbit_coupling_eV": 4.91, "spin_orbit_coupling_included": true, "bare_ionisation_energy_eV": 5.71, "bare_electron_affinity_eV": -0.55}, "fit": "2 cells of BaCO₃(001) on 8 of BP(111)B, with [100] along [10-1], in 71.0 Å² and 244 atoms; the film is strained by +4.2% and +2.1% in the plane and −3.2% along its normal", "values": {"valence_offset_eV": -3.62, "conduction_offset_eV": 0.69, "work_of_separation_J_per_m2": 0.74, "shortest_distance_across_A": 1.45, "interface_dipole_eV": -3.64, "alignment": "straddling (type I), with the lower conduction edge in BP and the higher valence edge in BP"}, "standard_errors": {}, "definitions": {"valence_offset_eV": "The film's valence edge less the substrate's.", "conduction_offset_eV": "The film's conduction edge less the substrate's.", "work_of_separation_J_per_m2": "The energy to part the interface into two relaxed slabs, with the film still strained.", "shortest_distance_across_A": "The shortest distance between an atom of the substrate and one of the film.", "interface_dipole_eV": "How far joining raises the film's levels against the substrate's, from where a common vacuum level puts them."}, "search": ["the learned potential PET-MAD, with D3's dispersion, relaxed 32 placings of 2 pairs of endings, and has a work of separation of 0.85 J/m² for this one", "BP(111)B is made neutral by a partly filled outer plane, and ends, before relaxing and in 4 cells of its face, in B, P₄ at 2.0 Å, B₄ at 2.6 Å", "BaCO₃ ends, before relaxing and in one cell of its face, in BaO, O₂ at 0.9 Å, C₂ at 1.5 Å, O₂ at 2.1 Å"], "other_endings": ["in the same DFT with BP ending in P₃, B₄ at 0.7 Å, P₄ at 2.6 Å, which ranks 0.44 J/m² behind: valence offset −0.23 eV, conduction offset +4.09 eV, dipole −0.96 eV and work of separation 0.29 J/m², with a bare ionisation energy of 6.44 eV for BP and O–P nearest across (its joined cell's furthest atom, of B, moved 0.49 Å; less sure, for states deep in a bare slab's gap)"], "bonding": "shortest distance across 1.45 Å (O–B, the film's atom first); contacts within 1.17 times their covalent radii and 0.7 Å of both atoms' shortest: O–B 2.8 per nm² at 1.45 Å, Ba–P 8.5 per nm² at 3.18–3.47 Å, Ba–B 2.8 per nm² at 3.36 Å", "structure": {"cell_A": [[6.402, 0.0, 0.0], [0.0, 11.089, 0.0], [0.0, 0.0, 57.6]], "symbols": "B B B P P P P B B B B P P P P B B B B P P P P B B B B P P P P B B B B P P P P B B B B P P P P B B B B P P P P B B B B P P P P B B B B P P P P B B B B P P P P B B B B P P P P B B B B P P P P B B B B P P P P B B B B P P P P B B B B P P P P B B B B P P P P B B B B P P P P B B B B P P P P B Ba O O O C C O O O Ba Ba O O O C C O O O Ba Ba O O O C C O O O Ba Ba O O O C C O O O Ba Ba O O O C C O O O Ba Ba O O O C C O O O Ba Ba O O O C C O O O Ba Ba O O O C C O O O Ba Ba O O O C C O O O Ba Ba O O O C C O O O Ba", "substrate_atoms": 144, "positions_from_the_learned_potential_A": [[4.85, 2.75, 6.74], [0.0, 0.06, 6.74], [1.55, 2.75, 6.74], [1.67, 0.9, 6.92], [6.4, 3.78, 6.91], [4.74, 0.89, 6.92], [3.2, 3.7, 6.97], [0.0, 3.71, 8.96], [1.61, 0.92, 8.96], [3.2, 3.7, 9.01], [4.8, 0.92, 8.96], [3.2, 1.84, 9.62], [1.6, 4.63, 9.62], [0.0, 1.85, 9.6], [4.81, 4.62, 9.62], [1.6, 4.62, 11.57], [3.2, 1.85, 11.57], [4.8, 4.62, 11.57], [0.0, 1.85, 11.57], [4.8, 2.77, 12.23], [0.0, 0.0, 12.23], [1.6, 2.77, 12.23], [3.2, 0.0, 12.23], [0.0, 0.0, 14.19], [4.8, 2.77, 14.19], [3.2, 0.0, 14.19], [1.6, 2.77, 14.19], [0.0, 3.7, 14.84], [1.6, 0.92, 14.84], [3.2, 3.7, 14.84], [4.8, 0.92, 14.84], [1.6, 0.92, 16.8], [6.4, 3.7, 16.8], [4.8, 0.92, 16.8], [3.2, 3.7, 16.8], [1.6, 4.62, 17.46], [3.2, 1.85, 17.46], [4.8, 4.62, 17.46], [0.0, 1.85, 17.46], [3.2, 1.85, 19.42], [1.6, 4.62, 19.42], [0.0, 1.85, 19.42], [4.8, 4.62, 19.42], [0.0, 0.0, 20.07], [4.8, 2.77, 20.07], [3.2, 0.0, 20.07], [1.6, 2.77, 20.07], [4.8, 2.77, 22.03], [0.0, 0.0, 22.03], [1.6, 2.77, 22.03], [3.2, 0.0, 22.03], [1.6, 0.92, 22.68], [6.4, 3.7, 22.68], [4.8, 0.92, 22.68], [3.2, 3.7, 22.68], [6.4, 3.72, 24.63], [1.62, 0.91, 24.63], [3.2, 3.69, 24.69], [4.78, 0.91, 24.63], [3.2, 1.84, 25.36], [1.59, 4.62, 25.34], [6.4, 1.85, 25.12], [4.81, 4.62, 25.35], [1.59, 4.65, 27.36], [3.2, 1.78, 27.39], [4.8, 4.64, 27.38], [6.39, 1.85, 26.96], [4.92, 2.71, 27.92], [6.39, 0.16, 27.94], [1.47, 2.71, 27.89], [3.2, 11.04, 28.07], [6.38, 1.92, 29.13], [1.65, 8.3, 6.74], [3.2, 5.6, 6.74], [4.75, 8.3, 6.74], [4.87, 6.44, 6.92], [3.2, 9.32, 6.91], [1.53, 6.44, 6.92], [6.4, 9.25, 6.97], [3.2, 9.25, 8.96], [4.81, 6.47, 8.96], [0.0, 9.24, 9.01], [1.6, 6.47, 8.96], [0.0, 7.39, 9.62], [4.8, 10.17, 9.62], [3.21, 7.39, 9.6], [1.61, 10.17, 9.62], [4.8, 10.16, 11.57], [6.4, 7.39, 11.57], [1.6, 10.16, 11.57], [3.2, 7.39, 11.57], [1.6, 8.32, 12.23], [3.2, 5.54, 12.23], [4.8, 8.32, 12.23], [6.4, 5.54, 12.23], [3.2, 5.54, 14.19], [1.6, 8.32, 14.19], [6.4, 5.54, 14.19], [4.8, 8.32, 14.19], [3.2, 9.24, 14.84], [4.8, 6.47, 14.84], [0.0, 9.24, 14.84], [1.6, 6.47, 14.84], [4.8, 6.47, 16.8], [3.2, 9.24, 16.8], [1.6, 6.47, 16.8], [6.4, 9.24, 16.8], [4.8, 10.16, 17.46], [0.0, 7.39, 17.46], [1.6, 10.16, 17.46], [3.2, 7.39, 17.46], [0.0, 7.39, 19.42], [4.8, 10.16, 19.42], [3.2, 7.39, 19.42], [1.6, 10.16, 19.42], [3.2, 5.54, 20.07], [1.6, 8.32, 20.07], [6.4, 5.54, 20.07], [4.8, 8.32, 20.07], [1.6, 8.32, 22.03], [3.2, 5.54, 22.03], [4.8, 8.32, 22.03], [6.4, 5.54, 22.03], [4.8, 6.47, 22.68], [3.2, 9.24, 22.68], [1.6, 6.47, 22.68], [0.0, 9.24, 22.68], [3.2, 9.24, 24.69], [4.78, 6.45, 24.63], [6.4, 9.26, 24.63], [1.62, 6.46, 24.63], [6.4, 7.39, 25.13], [4.81, 10.16, 25.35], [3.2, 7.39, 25.36], [1.59, 10.17, 25.34], [4.8, 10.18, 27.38], [6.39, 7.4, 26.96], [1.59, 10.2, 27.36], [3.2, 7.32, 27.39], [1.47, 8.25, 27.89], [3.2, 5.49, 28.07], [4.92, 8.26, 27.92], [6.39, 5.71, 27.94], [6.37, 7.46, 29.13], [4.81, 10.06, 50.62], [3.86, 1.76, 50.86], [0.29, 2.89, 49.88], [0.27, 0.63, 49.9], [3.64, 1.75, 49.61], [0.36, 1.75, 49.27], [3.57, 2.86, 48.93], [3.56, 0.63, 48.95], [0.54, 1.74, 47.99], [1.52, 10.08, 47.99], [4.63, 1.74, 46.55], [5.65, 10.03, 46.5], [2.35, 8.94, 45.68], [2.75, 0.04, 45.65], [5.74, 10.04, 45.22], [2.54, 10.03, 45.0], [5.55, 8.94, 44.55], [5.95, 0.05, 44.57], [2.47, 10.03, 43.72], [1.44, 1.72, 43.7], [4.72, 10.05, 42.21], [3.69, 1.74, 42.19], [0.61, 2.83, 41.36], [0.21, 0.63, 41.33], [3.62, 1.73, 40.9], [0.42, 1.73, 40.69], [3.82, 2.82, 40.23], [3.41, 0.63, 40.26], [0.49, 1.74, 39.4], [1.52, 10.04, 39.38], [4.64, 1.72, 37.89], [5.67, 10.03, 37.88], [2.35, 8.94, 37.04], [2.75, 0.04, 37.02], [5.74, 10.04, 36.59], [2.54, 10.03, 36.37], [5.55, 8.94, 35.92], [5.95, 0.05, 35.94], [2.43, 10.03, 35.09], [1.44, 1.73, 35.13], [4.68, 10.06, 33.65], [3.84, 1.82, 33.8], [0.27, 2.58, 32.67], [6.24, 0.5, 31.93], [3.41, 1.77, 32.59], [0.04, 1.73, 31.77], [3.42, 2.83, 31.86], [2.94, 0.65, 32.14], [0.08, 2.25, 30.52], [1.74, 9.99, 30.79], [4.81, 4.52, 50.62], [3.86, 7.31, 50.86], [0.29, 8.43, 49.88], [0.27, 6.18, 49.9], [3.64, 7.3, 49.61], [0.36, 7.3, 49.27], [3.57, 8.41, 48.93], [3.56, 6.18, 48.95], [0.54, 7.29, 47.99], [1.52, 4.53, 47.99], [4.63, 7.28, 46.55], [5.65, 4.49, 46.5], [2.35, 3.39, 45.68], [2.75, 5.59, 45.65], [5.74, 4.49, 45.22], [2.54, 4.49, 45.0], [5.55, 3.4, 44.55], [5.95, 5.59, 44.57], [2.47, 4.48, 43.72], [1.44, 7.27, 43.7], [4.72, 4.5, 42.21], [3.69, 7.28, 42.19], [0.61, 8.37, 41.36], [0.21, 6.17, 41.33], [3.62, 7.28, 40.9], [0.42, 7.28, 40.69], [3.82, 8.37, 40.23], [3.41, 6.18, 40.26], [0.49, 7.28, 39.4], [1.52, 4.5, 39.38], [4.64, 7.26, 37.89], [5.67, 4.49, 37.88], [2.35, 3.39, 37.04], [2.75, 5.59, 37.02], [5.74, 4.49, 36.59], [2.54, 4.49, 36.37], [5.55, 3.4, 35.92], [5.95, 5.59, 35.94], [2.43, 4.49, 35.09], [1.44, 7.27, 35.13], [4.68, 4.52, 33.65], [3.84, 7.36, 33.8], [0.27, 8.13, 32.67], [6.26, 6.05, 31.92], [3.41, 7.31, 32.58], [0.05, 7.27, 31.77], [3.41, 8.38, 31.86], [2.96, 6.2, 32.13], [0.06, 7.8, 30.52], [1.75, 4.44, 30.79]], "relaxed_positions_A": [[4.85, 2.75, 6.74], [0.0, 0.06, 6.74], [1.55, 2.75, 6.74], [1.67, 0.9, 6.92], [6.4, 3.78, 6.91], [4.74, 0.89, 6.92], [3.2, 3.7, 6.97], [0.0, 3.71, 8.96], [1.61, 0.92, 8.96], [3.2, 3.7, 9.01], [4.8, 0.92, 8.96], [3.2, 1.84, 9.62], [1.6, 4.63, 9.62], [0.0, 1.85, 9.6], [4.81, 4.62, 9.62], [1.6, 4.62, 11.57], [3.2, 1.85, 11.57], [4.8, 4.62, 11.57], [0.0, 1.85, 11.57], [4.8, 2.77, 12.23], [0.0, 0.0, 12.23], [1.6, 2.77, 12.23], [3.2, 0.0, 12.23], [0.0, 0.0, 14.19], [4.8, 2.77, 14.19], [3.2, 0.0, 14.19], [1.6, 2.77, 14.19], [0.0, 3.7, 14.84], [1.6, 0.92, 14.84], [3.2, 3.7, 14.84], [4.8, 0.92, 14.84], [1.6, 0.92, 16.8], [6.4, 3.7, 16.8], [4.8, 0.92, 16.8], [3.2, 3.7, 16.8], [1.6, 4.62, 17.46], [3.2, 1.85, 17.46], [4.8, 4.62, 17.46], [0.0, 1.85, 17.46], [3.2, 1.85, 19.42], [1.6, 4.62, 19.42], [0.0, 1.85, 19.42], [4.8, 4.62, 19.42], [0.0, 0.0, 20.07], [4.8, 2.77, 20.07], [3.2, 0.0, 20.07], [1.6, 2.77, 20.07], [4.8, 2.77, 22.03], [0.0, 0.0, 22.03], [1.6, 2.77, 22.03], [3.2, 0.0, 22.03], [1.6, 0.92, 22.68], [6.4, 3.7, 22.68], [4.8, 0.92, 22.68], [3.2, 3.7, 22.68], [6.4, 3.72, 24.63], [1.62, 0.92, 24.64], [3.2, 3.7, 24.69], [4.78, 0.91, 24.64], [3.2, 1.85, 25.36], [1.59, 4.62, 25.35], [6.4, 1.85, 25.14], [4.81, 4.62, 25.35], [1.59, 4.66, 27.35], [3.21, 1.78, 27.38], [4.82, 4.64, 27.37], [6.39, 1.86, 26.98], [4.91, 2.72, 27.93], [6.39, 0.16, 27.94], [1.49, 2.71, 27.9], [3.21, 11.04, 28.1], [6.37, 1.91, 29.13], [1.65, 8.3, 6.74], [3.2, 5.6, 6.74], [4.75, 8.3, 6.74], [4.87, 6.44, 6.92], [3.2, 9.32, 6.91], [1.53, 6.44, 6.92], [6.4, 9.25, 6.97], [3.2, 9.25, 8.96], [4.81, 6.47, 8.96], [0.0, 9.24, 9.01], [1.6, 6.47, 8.96], [0.0, 7.39, 9.62], [4.8, 10.17, 9.62], [3.21, 7.39, 9.6], [1.61, 10.17, 9.62], [4.8, 10.16, 11.57], [6.4, 7.39, 11.57], [1.6, 10.16, 11.57], [3.2, 7.39, 11.57], [1.6, 8.32, 12.23], [3.2, 5.54, 12.23], [4.8, 8.32, 12.23], [6.4, 5.54, 12.23], [3.2, 5.54, 14.19], [1.6, 8.32, 14.19], [6.4, 5.54, 14.19], [4.8, 8.32, 14.19], [3.2, 9.24, 14.84], [4.8, 6.47, 14.84], [0.0, 9.24, 14.84], [1.6, 6.47, 14.84], [4.8, 6.47, 16.8], [3.2, 9.24, 16.8], [1.6, 6.47, 16.8], [6.4, 9.24, 16.8], [4.8, 10.16, 17.46], [0.0, 7.39, 17.46], [1.6, 10.16, 17.46], [3.2, 7.39, 17.46], [0.0, 7.39, 19.42], [4.8, 10.16, 19.42], [3.2, 7.39, 19.42], [1.6, 10.16, 19.42], [3.2, 5.54, 20.07], [1.6, 8.32, 20.07], [6.4, 5.54, 20.07], [4.8, 8.32, 20.07], [1.6, 8.32, 22.03], [3.2, 5.54, 22.03], [4.8, 8.32, 22.03], [6.4, 5.54, 22.03], [4.8, 6.47, 22.68], [3.2, 9.24, 22.68], [1.6, 6.47, 22.68], [0.0, 9.24, 22.68], [3.2, 9.24, 24.69], [4.78, 6.46, 24.64], [6.4, 9.26, 24.63], [1.62, 6.46, 24.64], [6.4, 7.39, 25.14], [4.81, 10.17, 25.35], [3.2, 7.39, 25.36], [1.59, 10.17, 25.35], [4.82, 10.18, 27.38], [6.39, 7.4, 26.98], [1.6, 10.2, 27.35], [3.21, 7.33, 27.38], [1.49, 8.26, 27.9], [3.21, 5.5, 28.1], [4.91, 8.26, 27.93], [6.39, 5.7, 27.94], [6.37, 7.46, 29.13], [4.8, 10.02, 50.57], [3.84, 1.72, 50.81], [0.27, 2.84, 49.83], [0.25, 0.59, 49.85], [3.63, 1.71, 49.56], [0.34, 1.71, 49.22], [3.56, 2.82, 48.88], [3.54, 0.59, 48.9], [0.52, 1.7, 47.94], [1.51, 10.04, 47.94], [4.61, 1.7, 46.5], [5.64, 9.99, 46.45], [2.34, 8.9, 45.63], [2.73, 0.0, 45.6], [5.72, 9.99, 45.17], [2.52, 9.99, 44.95], [5.53, 8.9, 44.5], [5.93, 0.01, 44.52], [2.46, 9.99, 43.67], [1.42, 1.68, 43.65], [4.71, 10.0, 42.16], [3.67, 1.7, 42.14], [0.6, 2.79, 41.31], [0.2, 0.59, 41.28], [3.61, 1.69, 40.85], [0.41, 1.69, 40.64], [3.8, 2.78, 40.18], [3.39, 0.59, 40.21], [0.47, 1.7, 39.35], [1.51, 10.0, 39.33], [4.62, 1.68, 37.84], [5.66, 9.99, 37.82], [2.34, 8.9, 36.99], [2.73, 0.0, 36.97], [5.72, 9.99, 36.54], [2.52, 9.99, 36.32], [5.53, 8.9, 35.87], [5.93, 0.01, 35.89], [2.41, 9.99, 35.04], [1.42, 1.68, 35.0], [4.67, 10.06, 33.56], [3.88, 1.83, 33.8], [0.25, 2.63, 32.67], [6.25, 0.54, 31.96], [3.37, 1.78, 32.6], [0.03, 1.77, 31.77], [3.36, 2.83, 31.86], [2.86, 0.66, 32.21], [0.05, 2.28, 30.53], [1.69, 10.02, 30.71], [4.8, 4.48, 50.57], [3.84, 7.27, 50.81], [0.27, 8.39, 49.83], [0.25, 6.14, 49.85], [3.63, 7.26, 49.56], [0.34, 7.26, 49.22], [3.56, 8.37, 48.88], [3.54, 6.13, 48.9], [0.52, 7.25, 47.94], [1.51, 4.49, 47.94], [4.61, 7.24, 46.5], [5.64, 4.45, 46.45], [2.34, 3.35, 45.63], [2.73, 5.55, 45.6], [5.72, 4.45, 45.17], [2.52, 4.45, 44.95], [5.53, 3.36, 44.5], [5.93, 5.55, 44.52], [2.46, 4.44, 43.67], [1.42, 7.23, 43.65], [4.71, 4.46, 42.16], [3.67, 7.24, 42.14], [0.6, 8.33, 41.31], [0.2, 6.13, 41.28], [3.61, 7.23, 40.85], [0.41, 7.24, 40.64], [3.8, 8.33, 40.18], [3.39, 6.13, 40.21], [0.47, 7.24, 39.35], [1.51, 4.46, 39.33], [4.62, 7.22, 37.84], [5.66, 4.44, 37.82], [2.34, 3.35, 36.99], [2.73, 5.55, 36.97], [5.72, 4.45, 36.54], [2.52, 4.45, 36.32], [5.53, 3.36, 35.87], [5.93, 5.55, 35.89], [2.41, 4.45, 35.04], [1.42, 7.23, 35.0], [4.67, 4.52, 33.56], [3.88, 7.37, 33.8], [0.25, 8.18, 32.67], [6.25, 6.08, 31.96], [3.37, 7.32, 32.6], [0.03, 7.31, 31.77], [3.36, 8.37, 31.86], [2.86, 6.21, 32.21], [0.05, 7.82, 30.53], [1.69, 4.48, 30.71]], "largest_force_eV_per_A": 0.059}, "notes_on_the_results": {"warnings": ["Alone, the slab of BP has states deep in its gap, as a face that isn't fully reconstructed does. Its bare levels, the dipole and the work may therefore be far from a real surface's, and so may the line-up where the crystals hardly bond.", "In the slab of BaCO₃, the elements' potentials have shifted from the bulk's by amounts that differ by 0.26 eV, and their mean places its edges.", "The joined cell has rearranged, moving an atom of B in BP by 2.0 Å, and another search could end elsewhere.", "Alone, the slab of BP has rearranged, moving an atom of B by 2.2 Å, much as in the joined cell. Its bare levels are that slab's, and the work is measured against it."]}, "run_times": ["structure search with the learned potential PET-MAD and D3 (244 atoms): 1,536 s on 16 vCPUs (AMD EPYC).", "r²SCAN+rVV10 potentials and edges of a bulk crystal in our DFT code, 2 runs (2 to 20 atoms): 6 s each on 16 vCPUs (AMD EPYC, Intel Xeon).", "HSE06 band edges of a bulk crystal in our DFT code, 2 runs (2 to 20 atoms): 7 to 8 s each on 16 vCPUs (AMD EPYC, Intel Xeon).", "r²SCAN+rVV10 relaxation of a slab in our DFT code (244 atoms): 3,641 s on 16 vCPUs (AMD EPYC).", "r²SCAN+rVV10 relaxation of a slab in our DFT code, 5 runs (100 to 244 atoms): 82 to 3,259 s each on 16 vCPUs (AMD EPYC).", "r²SCAN+rVV10 single point of a slab in our DFT code, 5 runs (100 to 244 atoms): 33 to 268 s each on 16 vCPUs (AMD EPYC, Intel Xeon)."]}